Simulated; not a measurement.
{"property": "nucleation of a metal on a surface: a small cluster, flat against heaped", "metal": "Mg", "atoms": 2, "substrate": "bare Si(100), with buckled dimers (p(2×2))", "series": ["Mg clusters on bare Si(100), with buckled dimers (p(2×2)), by the number of atoms", "Clusters of 2 atoms on bare Si(100), with buckled dimers (p(2×2)), by the metal", "Clusters of 2 Mg atoms, by the substrate"], "slab": "The slab was cut from the bulk crystal, with 7 atomic layers and an H-capped back. The lowest 2 layers and their H are held. Its cell has 72 atoms. The p(2×2) buckling stands in for the real face's closely related c(4×2).", "method": "Plane-wave PAW DFT, with a dipole correction, a 2×2 k-mesh shifted off Γ and 0.03 eV of Gaussian smearing, from which the energies are extrapolated to none. r²SCAN+rVV10 (cutoff 510 eV) chose the structures. PBEsol (510 eV) and rev-vdW-DF2 (510 eV) relaxed those again wherever they give a value, with no wider search. All are on r²SCAN+rVV10's lattice. HSE06+D3(BJ) (510 eV) gives single points on r²SCAN+rVV10's structures. In the DFT code each final energy had a search for lower electronic states with collinear spins, which doesn't try every magnetic order. There is no spin–orbit, zero-point or thermal term, and no vibrations were calculated. The free atom is in each method's lowest state, which needn't be the real atom's.", "search": "The learned potentials PET-MAD-S v1.6.0 and PET-OMat-S v1.0.0 (with D3) and a third one relaxed 406 random, grown and altered starts, some of them as deep as the lone adatom, and any that split or came within 4.3 Å of its periodic image was dropped. r²SCAN+rVV10 at 450 eV on a 1×1 k-mesh shifted off Γ began to relax 14 of their low structures, and went on with 4, of which 2 had the full settings. A potential also chose some of the relaxations' steps, but every structure here ends on DFT's own forces (at most 0.06 eV/Å, or 0.08 in the other relaxed methods). PBEsol's values for the lone adatom are from another structure, which another search had chosen, and which is 0.13 eV lower in that method. rev-vdW-DF2's values for the lone adatom are from another structure, which another search had chosen, and which is 0.11 eV lower in that method. The lone adatom was relaxed from a structure that another search had found.", "definitions": "A cluster is heaped if an atom sits on top of others, or stands over 1.2 Å above one and clearly further from the slab, so an upright one counts. Any other is called flat, and can be tilted, puckered or even three-dimensional. Either may be a saddle. One under which a bond of the slab has parted counts apart, as reacted. Reactions, alloying and defects weren't searched for. But for their difference, the energies are of the lower of flat and heaped, and a positive binding is a gain.", "known_errors": "This method missed our own marks against measurements. In r²SCAN+rVV10, dimers' binding on metals had a median error of 47% (0.09 eV; always guessing the measured median gives 34%), too strong in 6 of 14, with the right sign in 10 of 11 changes over 0.1 eV. Lone atoms' binding, nearly all on metals, had a median error of 26% (0.53 eV; always guessing the measured median gives 15%), too strong in 21 of 26, with the right sign in 48 of 62 changes over 0.1 eV. Whether the flat cluster of six is the lower gave the observed wetting in 50 of 59 pairs, and wrongly said 'wets' in 9 and 'does not wet' in 0, while guessing that metals alone are wetted gets 50. No nitride, silica or passivated face was among these. A search of twice the effort from another seed, on 25 random pairs of this sort, ended over 0.1 eV lower for 8 of 129 structures and as much higher for 1 (by at most 1.2 eV, or 11% of that one's binding against free atoms). It found 6 forms that the first hadn't, and missed 3. With a denser mesh (and a metal one layer thicker) or a wider sheet, the binding per atom of 12 clusters of four against free atoms moved by at most 0.09 eV (2%). Heaped less flat moved by at most 0.11 eV (10% of its mean size), but for one case whose new search missed the lowest heap, by 2.0 eV.", "doubts": ["Some of these results are doubtful; see the notes after them."], "energies_eV": {"heaped less flat, for the whole cluster (positive if flat is lower)": {"r²SCAN+rVV10": 1.79, "PBEsol": 1.35, "HSE06+D3(BJ)": 1.5}, "binding per atom, against lone adatoms": {"r²SCAN+rVV10": -0.07, "PBEsol": -0.03, "rev-vdW-DF2": -0.14, "HSE06+D3(BJ)": -0.07}, "binding of the last atom, against a lone adatom": {"r²SCAN+rVV10": -0.14, "PBEsol": -0.07, "rev-vdW-DF2": -0.27, "HSE06+D3(BJ)": -0.14}, "energy per atom over the bulk metal": {"r²SCAN+rVV10": -0.34, "PBEsol": -0.11, "rev-vdW-DF2": -0.19}, "binding per atom, against free atoms": {"r²SCAN+rVV10": 2.15, "PBEsol": 1.83, "rev-vdW-DF2": 1.56, "HSE06+D3(BJ)": 1.96}}, "agreement_on_the_sign": {"heaped less flat, for the whole cluster (positive if flat is lower)": "all 3 methods agree", "binding per atom, against lone adatoms": "too close to tell, as a value is within 0.04 eV of zero"}, "changes_of_form": ["In rev-vdW-DF2 the heaped cluster fell apart."], "structures_in_r²SCAN+rVV10": {"surface_cell_ang": [[10.87, 0.0], [0.0, 10.87]], "flat": {"shape": "a line", "raised_atoms": 0, "distances_between_neighbours_ang": [3.07], "each_atom's_nearest_in_the_slab_ang": ["Si 2.63, Si 2.64, Si 2.98", "Si 2.61, Si 2.67, Si 2.99"], "heights_over_the_clean_slab's_highest_atom_but_H_ang": [1.35, 1.36], "largest_move_of_a_slab_atom_but_H_ang": 0.64, "atoms'_Hirshfeld_moments_muB": [0.2, 0.2], "moment_of_the_cell_muB": 2.0, "highest_filled_and_lowest_empty_level_on_the_mesh_from_the_vacuum_eV": [-4.16, -3.73], "binding_within_the_cluster_lifted_off_and_frozen_eV": 0.06, "binding_of_that_frozen_cluster_to_the_slab_eV": 4.25, "distance_to_its_periodic_image_ang": 8.9, "atoms_from_its_middle_ang": ["Mg -1.11 1.06 0.00", "Mg 1.11 -1.06 0.00"], "nearest_slab_atoms_ang": ["Si 3.15 -0.48 -1.53", "Si -3.17 0.52 -1.55", "Si -0.54 3.16 -1.50", "Si 0.46 -3.12 -1.57", "Si -1.47 1.48 -2.94", "Si 1.47 -1.44 -2.94"]}, "heaped": {"shape": "a line", "raised_atoms": 1, "distances_between_neighbours_ang": [3.09], "each_atom's_nearest_in_the_slab_ang": ["Si 4.73", "Si 2.64, Si 2.72"], "heights_over_the_clean_slab's_highest_atom_but_H_ang": [3.89, 0.86], "largest_move_of_a_slab_atom_but_H_ang": 0.65, "bader_charge_e": 1.35, "atoms'_Hirshfeld_moments_muB": [0.0, 0.0], "moment_of_the_cell_muB": 0.0, "highest_filled_and_lowest_empty_level_on_the_mesh_from_the_vacuum_eV": [-4.0, -3.62], "binding_within_the_cluster_lifted_off_and_frozen_eV": 0.07, "binding_of_that_frozen_cluster_to_the_slab_eV": 2.45, "distance_to_its_periodic_image_ang": 10.8, "atoms_from_its_middle_ang": ["Mg -0.26 -0.14 1.52", "Mg 0.26 0.14 -1.52"], "nearest_slab_atoms_ang": ["Si -1.40 1.87 -2.61", "Si 2.09 -1.61 -2.51"]}}, "states_in_HSE06+D3(BJ)": {"flat": {"moment_of_the_cell_muB": 2.0, "highest_filled_and_lowest_empty_level_on_the_mesh_from_the_vacuum_eV": [-4.24, -3.58]}, "heaped": {"moment_of_the_cell_muB": 0.0, "highest_filled_and_lowest_empty_level_on_the_mesh_from_the_vacuum_eV": [-4.12, -3.44]}, "clean slab": {"band_edges_from_the_vacuum_on_a_2x2_mesh_through_Gamma_eV": [-5.52, -4.79]}, "D3's_part_of_heaped_less_flat_which_can_jump_with_coordination_eV": -0.01}, "lone_adatom": {"binding_against_the_free_atom_eV": {"r²SCAN+rVV10": 2.23, "PBEsol": 1.86, "rev-vdW-DF2": 1.69, "HSE06+D3(BJ)": 2.03}, "in_r²SCAN+rVV10": {"each_atom's_nearest_in_the_slab_ang": ["Si 2.62, Si 2.63"], "heights_over_the_clean_slab's_highest_atom_but_H_ang": [0.76], "largest_move_of_a_slab_atom_but_H_ang": 0.84, "bader_charge_e": 1.39, "atoms'_Hirshfeld_moments_muB": [0.0], "moment_of_the_cell_muB": 0.0, "highest_filled_and_lowest_empty_level_on_the_mesh_from_the_vacuum_eV": [-4.66, -3.88]}}, "free_atom's_unpaired_electrons": {"r²SCAN+rVV10": 0.0, "PBEsol": 0.0, "rev-vdW-DF2": 0.0, "HSE06+D3(BJ)": 0.0}, "bulk_metal_cohesive_energy_eV": {"r²SCAN+rVV10": 1.82, "PBEsol": 1.72, "rev-vdW-DF2": 1.37}, "clean_slab_in_r²SCAN+rVV10": {"band_edges_from_the_vacuum_on_a_2x2_mesh_through_Gamma_eV": [-5.36, -4.98]}, "notes_on_the_results": {"doubts": ["Under the lone adatom, a slab atom over 4.5 Å away moved by 0.8 Å, so its energy may include a change of the surface itself.", "The program questioned the state or energy of the lone adatom in HSE06+D3(BJ) (dispersion_reference_change), the heaped cluster in HSE06+D3(BJ) (dispersion_reference_change) and the clean slab in HSE06+D3(BJ) (dispersion_reference_change)."]}, "run_times": ["relaxations with a learned potential, and not DFT, 5 runs (73 to 74 atoms): 1 to 11 s each on one shared H100.", "search for a cluster's structures on the learned potential PET-MAD-S v1.6.0, 2 runs (73 to 74 atoms): 207 to 614 s each on 8 vCPUs (AMD EPYC).", "search for a cluster's structures on the learned potential PET-OMat-S v1.0.0, 2 runs (73 to 74 atoms): 76 to 366 s each on 8 vCPUs (AMD EPYC, Intel Xeon).", "r²SCAN+rVV10 points of a first look at a cluster, in the DFT code, 11 runs (73 to 74 atoms): 9 to 16 s each on one H100.", "r²SCAN+rVV10 points of a first look at a cluster (first steps chosen on PET-MAD-S v1.6.0, corrected to them), in the DFT code, 4 runs (73 to 74 atoms): 17 to 32 s each on one H100.", "r²SCAN+rVV10 points of a first look at a cluster (first steps chosen on PET-OMat-S v1.0.0, corrected to them), in the DFT code, 6 runs (73 to 74 atoms): 15 to 22 s each on one H100.", "r²SCAN+rVV10 points that relax a cluster (first steps chosen on PET-MAD-S v1.6.0, corrected to them), in the DFT code (74 atoms): 15 s on one H100.", "r²SCAN+rVV10 points that relax a cluster (first steps chosen on PET-OMat-S v1.0.0, corrected to them), in the DFT code, 3 runs (74 atoms): 14 to 62 s each on one H100.", "r²SCAN+rVV10 points that relax a cluster, with the search for lower states (first steps chosen on PET-MAD-S v1.6.0, corrected to them), in the DFT code (74 atoms): 66 s on one H100.", "r²SCAN+rVV10 points that relax a cluster, with the search for lower states (first steps chosen on PET-OMat-S v1.0.0, corrected to them), in the DFT code (74 atoms): 26 s on one H100.", "search for a cluster's structures at the lone adatom's depth, on the learned potential PET-MAD-S v1.6.0 (74 atoms): 124 s on 16 vCPUs (Intel Xeon).", "search for a cluster's structures at the lone adatom's depth, on the learned potential PET-OMat-S v1.0.0 (74 atoms): 58 s on 16 vCPUs (AMD EPYC).", "PBEsol points that relax a cluster, with the search for lower states (first steps chosen on PET-MAD-S v1.6.0, corrected to them), in the DFT code (74 atoms): 29 s on one H100.", "rev-vdW-DF2 points that relax a cluster, with the search for lower states (first steps chosen on PET-MAD-S v1.6.0, corrected to them), in the DFT code (74 atoms): 60 s on one H100.", "HSE06+D3(BJ) single point of a cluster on its slab, with the search for lower states, in the DFT code, 4 runs (73 to 74 atoms): 26 to 44 s each on one H100.", "r²SCAN+rVV10 single points of a cluster lifted off its slab, with the search for lower states, in the DFT code, 2 runs (2 atoms): 12 s each on one H100.", "PBEsol points that relax a cluster, with the search for lower states (first steps chosen on PET-OMat-S v1.0.0, corrected to them), in the DFT code (74 atoms): 28 s on one H100.", "rev-vdW-DF2 points that relax a cluster, with the search for lower states (first steps chosen on PET-OMat-S v1.0.0, corrected to them), in the DFT code (74 atoms): 48 s on one H100.", "r²SCAN+rVV10 relaxation of a clean slab (72 atoms): 71 s on 16 vCPUs (AMD EPYC).", "test of whether clusters break a slab's bonds, on the learned potential PET-MAD-S v1.6.0 (76 atoms): 86 s on 4 vCPUs (Intel Xeon).", "test of whether clusters break a slab's bonds, on the learned potential PET-OMat-S v1.0.0 (76 atoms): 62 s on 4 vCPUs (Intel Xeon).", "drawing of a cluster's random starts, 14 runs (73 to 78 atoms): 2 to 4 s each on 4 vCPUs (AMD EPYC, Intel Xeon).", "r²SCAN+rVV10 points that relax a cluster, in the DFT code (73 atoms): 15 s on one H100.", "r²SCAN+rVV10 points that relax a cluster, with the search for lower states, in the DFT code, 2 runs (73 atoms): 15 to 22 s each on one H100.", "PBEsol relaxation of a clean slab, 2 runs (72 atoms): 16 to 53 s each on 16 vCPUs (AMD EPYC).", "PBEsol points that relax a cluster, with the search for lower states, in the DFT code, 2 runs (73 atoms): 13 to 18 s each on one H100.", "rev-vdW-DF2 relaxation of a clean slab, 2 runs (72 atoms): 32 to 65 s each on 16 vCPUs (AMD EPYC).", "rev-vdW-DF2 points that relax a cluster, with the search for lower states, in the DFT code, 2 runs (73 atoms): 18 to 20 s each on one H100.", "r²SCAN+rVV10 single point of a clean slab, with the search for lower states, in the DFT code (72 atoms): 67 s on 16 vCPUs (AMD EPYC).", "r²SCAN+rVV10 states of a free atom in the DFT code (1 atoms): 47 s on 8 vCPUs (AMD EPYC).", "r²SCAN+rVV10 relaxation of a bulk metal in the DFT code (2 atoms): 13 s on 8 vCPUs (AMD EPYC).", "r²SCAN+rVV10 single point of a clean slab, for its band edges, in the DFT code (72 atoms): 10 s on one H200.", "PBEsol single point of a clean slab, with the search for lower states, in the DFT code (72 atoms): 50 s on 16 vCPUs (AMD EPYC).", "PBEsol states of a free atom in the DFT code (1 atoms): 8 s on 8 vCPUs (AMD EPYC).", "PBEsol relaxation of a bulk metal in the DFT code (2 atoms): 9 s on 8 vCPUs (AMD EPYC).", "rev-vdW-DF2 single point of a clean slab, with the search for lower states, in the DFT code (72 atoms): 58 s on 16 vCPUs (AMD EPYC).", "rev-vdW-DF2 states of a free atom in the DFT code (1 atoms): 17 s on 8 vCPUs (AMD EPYC).", "rev-vdW-DF2 relaxation of a bulk metal in the DFT code (2 atoms): 11 s on 8 vCPUs (AMD EPYC).", "HSE06+D3(BJ) single point of a clean slab, with the search for lower states, in the DFT code (72 atoms): 29 s on one H100.", "HSE06+D3(BJ) states of a free atom in the DFT code (1 atoms): 50 s on 8 vCPUs (AMD EPYC 9755).", "HSE06+D3(BJ) single point of a clean slab, for its band edges, in the DFT code (72 atoms): 12 s on one H200."]}